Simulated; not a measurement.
{"series": "Cu clusters on monolayer 1T-SnS₂", "what_changes": "the number of atoms", "about": "These values are gathered from the members' own records, and the series may have further members that aren't given here. A pair of members is compared in the methods that have both. The methods disagree on it if two put it in opposite orders, each by more than any stated margin, and it's otherwise too close to tell if one is within that margin. Signs are counted likewise. A percentage is null where the mean size is within the margin. Agreement between methods doesn't show that they're right.", "quantities": [{"quantity": "binding of the last atom, against a lone adatom, in eV", "methods_and_checks": ["Slab DFT in our DFT code, on the lowest flat and heaped clusters that a search with learned potentials and DFT found. Each semilocal method relaxed those, and any hybrid's or VASP's values are single points. A positive binding is a gain. One that breaks or much stretches a bond of the slab counts as reacted, and is used only where no other was found, or where most clusters react. A cluster is heaped if an atom sits on top of others, or stands over 1.2 Å above one and clearly further from the slab, so an upright one counts. Any other is called flat, and can be tilted, puckered or even three-dimensional. Either may be a saddle. This method missed our own marks against measurements. In r²SCAN+rVV10, dimers' binding on metals had a median error of 47% (0.09 eV; always guessing the measured median gives 34%), too strong in 6 of 14, with the right sign in 10 of 11 changes over 0.1 eV. Lone atoms' binding, nearly all on metals, had a median error of 26% (0.53 eV; always guessing the measured median gives 15%), too strong in 21 of 26, with the right sign in 48 of 62 changes over 0.1 eV. Whether the flat cluster of six is the lower gave the observed wetting in 50 of 59 pairs, and wrongly said 'wets' in 9 and 'does not wet' in 0, while guessing that metals alone are wetted gets 50. No nitride, silica or passivated face was among these. The search can miss a form's lowest cluster, and the slab, its mesh or a sheet's cell can be too small. A search of twice the effort from another seed, on 25 random pairs whose surface mostly stays intact, ended over 0.1 eV lower for 8 of 129 structures and as much higher for 1 (by at most 1.2 eV, or 11% of that one's binding against free atoms). It found 6 forms that the first hadn't, and missed 3. With a denser mesh (and a metal one layer thicker) or a wider sheet, the binding per atom of 12 clusters of four against free atoms moved by at most 0.09 eV (2%). Heaped less flat moved by at most 0.11 eV (10% of its mean size), but for one case whose new search missed the lowest heap, by 2.0 eV."], "members": [{"member": "2 atoms", "note": "Its flat form's atoms differ in height by 0.9 Å, so that form isn't a level layer. Its own record lists doubts.", "r²SCAN+rVV10": -0.37, "PBEsol": -0.37, "rev-vdW-DF2": -0.36, "HSE06+D3(BJ)": -0.21}, {"member": "5 atoms", "note": "Its flat form's atoms differ in height by 1.7 Å, so that form isn't a level layer. A reacted structure lies 3.0 eV lower in r²SCAN+rVV10. Its own record lists doubts.", "r²SCAN+rVV10": 0.14, "PBEsol": 0.21, "rev-vdW-DF2": 0.19}, {"member": "6 atoms", "note": "Its flat form's atoms differ in height by 1.8 Å, so that form isn't a level layer. A reacted structure lies 3.7 eV lower in r²SCAN+rVV10. Its own record lists doubts.", "r²SCAN+rVV10": 0.08, "PBEsol": -0.16, "rev-vdW-DF2": -0.14}], "agreement": {"margin": 0.05, "all methods": {"on_each_member's_sign": {"agree": 2, "disagree": 1}, "on_each_pair's_order": {"agree": 3, "disagree": 0}}, "PBEsol against r²SCAN+rVV10": {"on_each_member's_sign": {"agree": 2, "disagree": 1}, "on_each_pair's_order": {"agree": 3, "disagree": 0}, "mean_difference": -0.0567, "mean_absolute_difference_as_percent_of_the_mean_size": 52.5, "mean_absolute_difference_in_changes_between_members_as_percent_of_their_mean_size": 60.8}, "rev-vdW-DF2 against r²SCAN+rVV10": {"on_each_member's_sign": {"agree": 2, "disagree": 1}, "on_each_pair's_order": {"agree": 3, "disagree": 0}, "mean_difference": -0.0533, "mean_absolute_difference_as_percent_of_the_mean_size": 47.5, "mean_absolute_difference_in_changes_between_members_as_percent_of_their_mean_size": 52.9}}}, {"quantity": "energy per atom over the bulk metal, in eV", "methods_and_checks": ["Slab DFT in our DFT code, on the lowest flat and heaped clusters that a search with learned potentials and DFT found. Each semilocal method relaxed those, and any hybrid's or VASP's values are single points. A positive binding is a gain. One that breaks or much stretches a bond of the slab counts as reacted, and is used only where no other was found, or where most clusters react. A cluster is heaped if an atom sits on top of others, or stands over 1.2 Å above one and clearly further from the slab, so an upright one counts. Any other is called flat, and can be tilted, puckered or even three-dimensional. Either may be a saddle. This method missed our own marks against measurements. In r²SCAN+rVV10, dimers' binding on metals had a median error of 47% (0.09 eV; always guessing the measured median gives 34%), too strong in 6 of 14, with the right sign in 10 of 11 changes over 0.1 eV. Lone atoms' binding, nearly all on metals, had a median error of 26% (0.53 eV; always guessing the measured median gives 15%), too strong in 21 of 26, with the right sign in 48 of 62 changes over 0.1 eV. Whether the flat cluster of six is the lower gave the observed wetting in 50 of 59 pairs, and wrongly said 'wets' in 9 and 'does not wet' in 0, while guessing that metals alone are wetted gets 50. No nitride, silica or passivated face was among these. The search can miss a form's lowest cluster, and the slab, its mesh or a sheet's cell can be too small. A search of twice the effort from another seed, on 25 random pairs whose surface mostly stays intact, ended over 0.1 eV lower for 8 of 129 structures and as much higher for 1 (by at most 1.2 eV, or 11% of that one's binding against free atoms). It found 6 forms that the first hadn't, and missed 3. With a denser mesh (and a metal one layer thicker) or a wider sheet, the binding per atom of 12 clusters of four against free atoms moved by at most 0.09 eV (2%). Heaped less flat moved by at most 0.11 eV (10% of its mean size), but for one case whose new search missed the lowest heap, by 2.0 eV."], "members": [{"member": "2 atoms", "note": "Its flat form's atoms differ in height by 0.9 Å, so that form isn't a level layer. Its own record lists doubts.", "r²SCAN+rVV10": 1.15, "PBEsol": 0.91, "rev-vdW-DF2": 0.84}, {"member": "4 atoms", "note": "Its flat form's atoms differ in height by 1.9 Å, so that form isn't a level layer. A reacted structure lies 2.2 eV lower in r²SCAN+rVV10. Its own record lists doubts.", "r²SCAN+rVV10": 1.31, "PBEsol": 1.15, "rev-vdW-DF2": 1.03}, {"member": "5 atoms", "note": "Its flat form's atoms differ in height by 1.7 Å, so that form isn't a level layer. A reacted structure lies 3.0 eV lower in r²SCAN+rVV10. Its own record lists doubts.", "r²SCAN+rVV10": 1.21, "PBEsol": 1.02, "rev-vdW-DF2": 0.92}, {"member": "6 atoms", "note": "Its flat form's atoms differ in height by 1.8 Å, so that form isn't a level layer. A reacted structure lies 3.7 eV lower in r²SCAN+rVV10. Its own record lists doubts.", "r²SCAN+rVV10": 1.16, "PBEsol": 1.0, "rev-vdW-DF2": 0.9}], "agreement": {"margin": 0.04, "all methods": {"on_each_member's_sign": {"agree": 4, "disagree": 0}, "on_each_pair's_order": {"agree": 4, "disagree": 0, "too_close_to_tell": 2}}, "PBEsol against r²SCAN+rVV10": {"on_each_member's_sign": {"agree": 4, "disagree": 0}, "on_each_pair's_order": {"agree": 4, "disagree": 0, "too_close_to_tell": 2}, "mean_difference": -0.187, "mean_absolute_difference_as_percent_of_the_mean_size": 15.5, "mean_absolute_difference_in_changes_between_members_as_percent_of_their_mean_size": 50.9}, "rev-vdW-DF2 against r²SCAN+rVV10": {"on_each_member's_sign": {"agree": 4, "disagree": 0}, "on_each_pair's_order": {"agree": 4, "disagree": 0, "too_close_to_tell": 2}, "mean_difference": -0.285, "mean_absolute_difference_as_percent_of_the_mean_size": 23.6, "mean_absolute_difference_in_changes_between_members_as_percent_of_their_mean_size": 30.2}}}, {"quantity": "heaped less flat, for the whole cluster (positive if flat is lower), in eV", "methods_and_checks": ["Slab DFT in our DFT code, on the lowest flat and heaped clusters that a search with learned potentials and DFT found. Each semilocal method relaxed those, and any hybrid's or VASP's values are single points. A positive binding is a gain. One that breaks or much stretches a bond of the slab counts as reacted, and is used only where no other was found, or where most clusters react. A cluster is heaped if an atom sits on top of others, or stands over 1.2 Å above one and clearly further from the slab, so an upright one counts. Any other is called flat, and can be tilted, puckered or even three-dimensional. Either may be a saddle. This method missed our own marks against measurements. In r²SCAN+rVV10, dimers' binding on metals had a median error of 47% (0.09 eV; always guessing the measured median gives 34%), too strong in 6 of 14, with the right sign in 10 of 11 changes over 0.1 eV. Lone atoms' binding, nearly all on metals, had a median error of 26% (0.53 eV; always guessing the measured median gives 15%), too strong in 21 of 26, with the right sign in 48 of 62 changes over 0.1 eV. Whether the flat cluster of six is the lower gave the observed wetting in 50 of 59 pairs, and wrongly said 'wets' in 9 and 'does not wet' in 0, while guessing that metals alone are wetted gets 50. No nitride, silica or passivated face was among these. The search can miss a form's lowest cluster, and the slab, its mesh or a sheet's cell can be too small. A search of twice the effort from another seed, on 25 random pairs whose surface mostly stays intact, ended over 0.1 eV lower for 8 of 129 structures and as much higher for 1 (by at most 1.2 eV, or 11% of that one's binding against free atoms). It found 6 forms that the first hadn't, and missed 3. With a denser mesh (and a metal one layer thicker) or a wider sheet, the binding per atom of 12 clusters of four against free atoms moved by at most 0.09 eV (2%). Heaped less flat moved by at most 0.11 eV (10% of its mean size), but for one case whose new search missed the lowest heap, by 2.0 eV."], "members": [{"member": "4 atoms", "note": "Its flat form's atoms differ in height by 1.9 Å, so that form isn't a level layer. A reacted structure lies 2.2 eV lower in r²SCAN+rVV10. Its own record lists doubts.", "r²SCAN+rVV10": 0.16, "PBEsol": -0.09, "rev-vdW-DF2": 0.02, "HSE06+D3(BJ)": 0.31}, {"member": "5 atoms", "note": "Its flat form's atoms differ in height by 1.7 Å, so that form isn't a level layer. A reacted structure lies 3.0 eV lower in r²SCAN+rVV10. Its own record lists doubts.", "r²SCAN+rVV10": -0.34, "PBEsol": -0.42, "rev-vdW-DF2": -0.38}, {"member": "6 atoms", "note": "Its flat form's atoms differ in height by 1.8 Å, so that form isn't a level layer. A reacted structure lies 3.7 eV lower in r²SCAN+rVV10. Its own record lists doubts.", "r²SCAN+rVV10": -0.39, "PBEsol": -0.42, "rev-vdW-DF2": -0.38, "HSE06+D3(BJ)": -0.65}], "agreement": {"margin": 0.05, "all methods": {"on_each_member's_sign": {"agree": 2, "disagree": 1}, "on_each_pair's_order": {"agree": 2, "disagree": 0, "too_close_to_tell": 1}}, "PBEsol against r²SCAN+rVV10": {"on_each_member's_sign": {"agree": 2, "disagree": 1}, "on_each_pair's_order": {"agree": 2, "disagree": 0, "too_close_to_tell": 1}, "mean_difference": -0.12, "mean_absolute_difference_as_percent_of_the_mean_size": 40.4, "mean_absolute_difference_in_changes_between_members_as_percent_of_their_mean_size": 40.0}, "rev-vdW-DF2 against r²SCAN+rVV10": {"on_each_member's_sign": {"agree": 2, "disagree": 0, "too_close_to_tell": 1}, "on_each_pair's_order": {"agree": 2, "disagree": 0, "too_close_to_tell": 1}, "mean_difference": -0.0567, "mean_absolute_difference_as_percent_of_the_mean_size": 21.3, "mean_absolute_difference_in_changes_between_members_as_percent_of_their_mean_size": 27.3}, "HSE06+D3(BJ) against r²SCAN+rVV10": {"on_each_member's_sign": {"agree": 2, "disagree": 0}, "on_each_pair's_order": {"agree": 1, "disagree": 0}, "mean_difference": -0.055, "mean_absolute_difference_as_percent_of_the_mean_size": 74.5, "mean_absolute_difference_in_changes_between_members_as_percent_of_their_mean_size": 74.5}}}]}